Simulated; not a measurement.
{"property": "nucleation of a metal on a surface: a small cluster, flat against heaped", "metal": "Co", "atoms": 4, "substrate": "bare wurtzite ZnO(10-10)", "series": ["Co clusters on bare wurtzite ZnO(10-10), by the number of atoms", "Clusters of 4 atoms on bare wurtzite ZnO(10-10), by the metal", "Clusters of 4 Co atoms, by the substrate"], "slab": "The slab was cut from the bulk crystal, with 4 bilayers, of which the lowest 2 are held. Its back is bare and relaxed. Its cell has 128 atoms.", "method": "Plane-wave PAW DFT, with a dipole correction, a 2×2 k-mesh shifted off Γ and 0.03 eV of Gaussian smearing, from which the energies are extrapolated to none. r²SCAN+rVV10 (cutoff 570 eV) chose the structures. PBEsol (510 eV) and rev-vdW-DF2 (510 eV) relaxed those again wherever they give a value, with no wider search. All are on r²SCAN+rVV10's lattice. HSE06+D3(BJ) (510 eV) gives single points on r²SCAN+rVV10's structures. In the DFT code each final energy had a search for lower electronic states with collinear spins, which doesn't try every magnetic order. There is no spin–orbit, zero-point or thermal term, and no vibrations were calculated. The free atom is in each method's lowest state, which needn't be the real atom's.", "search": "The learned potentials PET-MAD-S v1.6.0 and PET-OMat-S v1.0.0 (with D3) and a third one relaxed 450 random, grown and altered starts, and any that split or came within 4.3 Å of its periodic image was dropped. r²SCAN+rVV10 at 450 eV on a 1×1 k-mesh shifted off Γ began to relax 22 of their low structures, and went on with 8, of which 4 had the full settings. A potential also chose some of the relaxations' steps, but every structure here ends on DFT's own forces (at most 0.06 eV/Å, or 0.08 in the other relaxed methods). In PBEsol and rev-vdW-DF2 the lone adatom is a lower one, at another site or spin than the one that is printed, from a separate search for its diffusion in the same cell. The clusters had no such search, so that is left out of the agreement on the binding's sign.", "definitions": "A cluster is heaped if an atom sits on top of others, or stands over 1.2 Å above one and clearly further from the slab, so an upright one counts. Any other is called flat, and can be tilted, puckered or even three-dimensional. Either may be a saddle. One under which a bond of the slab has parted counts apart, as reacted. Reactions, alloying and defects weren't searched for. But for their difference, the energies are of the lower of flat and heaped, and a positive binding is a gain.", "known_errors": "This method missed our own marks against measurements. In r²SCAN+rVV10, dimers' binding on metals had a median error of 47% (0.09 eV; always guessing the measured median gives 34%), too strong in 6 of 14, with the right sign in 10 of 11 changes over 0.1 eV. Lone atoms' binding, nearly all on metals, had a median error of 26% (0.53 eV; always guessing the measured median gives 15%), too strong in 21 of 26, with the right sign in 48 of 62 changes over 0.1 eV. Whether the flat cluster of six is the lower gave the observed wetting in 50 of 59 pairs, and wrongly said 'wets' in 9 and 'does not wet' in 0, while guessing that metals alone are wetted gets 50. No nitride, silica or passivated face was among these. A search of twice the effort from another seed, on 25 random pairs of this sort, ended over 0.1 eV lower for 8 of 129 structures and as much higher for 1 (by at most 1.2 eV, or 11% of that one's binding against free atoms). It found 6 forms that the first hadn't, and missed 3. With a denser mesh (and a metal one layer thicker) or a wider sheet, the binding per atom of 12 clusters of four against free atoms moved by at most 0.09 eV (2%). Heaped less flat moved by at most 0.11 eV (10% of its mean size), but for one case whose new search missed the lowest heap, by 2.0 eV.", "doubts": ["Some of these results are doubtful; see the notes after them."], "note": "Its flat form's atoms differ in height by 0.9 Å, so that form isn't a level layer.", "energies_eV": {"heaped less flat, for the whole cluster (positive if flat is lower)": {"r²SCAN+rVV10": 0.22, "PBEsol": 0.1, "rev-vdW-DF2": 0.05, "HSE06+D3(BJ)": 0.48}, "binding per atom, against lone adatoms": {"r²SCAN+rVV10": 0.69, "PBEsol": 0.79, "rev-vdW-DF2": 0.79, "HSE06+D3(BJ)": 0.41}, "binding of the last atom, against a lone adatom": {"r²SCAN+rVV10": 1.01, "PBEsol": 1.04, "rev-vdW-DF2": 0.93}, "energy per atom over the bulk metal": {"r²SCAN+rVV10": 1.72, "PBEsol": 2.0, "rev-vdW-DF2": 1.8}, "binding per atom, against free atoms": {"r²SCAN+rVV10": 3.17, "PBEsol": 3.82, "rev-vdW-DF2": 3.37, "HSE06+D3(BJ)": 2.43}, "binding against two clusters, of 2 and 2 atoms": {"r²SCAN+rVV10": 1.07, "PBEsol": 1.52, "rev-vdW-DF2": 1.05, "HSE06+D3(BJ)": 1.46}}, "agreement_on_the_sign": {"heaped less flat, for the whole cluster (positive if flat is lower)": "too close to tell, as a value is within 0.05 eV of zero", "binding per atom, against lone adatoms": "all 2 methods agree"}, "reacted_over_the_lowest_intact_in_r²SCAN+rVV10_eV": -0.54, "structures_in_r²SCAN+rVV10": {"surface_cell_ang": [[12.9, 0.0], [0.0, 10.39]], "flat": {"shape": "three-dimensional", "raised_atoms": 0, "distances_between_neighbours_ang": [2.23, 2.31, 2.32, 2.35], "each_atom's_nearest_in_the_slab_ang": ["O 1.90", "Zn 2.57, Zn 2.58", "O 2.00, O 2.00", "O 1.91"], "heights_over_the_clean_slab's_highest_atom_but_H_ang": [1.54, 2.26, 1.32, 1.54], "largest_move_of_a_slab_atom_but_H_ang": 0.63, "bader_charge_e": 1.06, "atoms'_Hirshfeld_moments_muB": [2.4, 2.3, 2.4, 2.3], "moment_of_the_cell_muB": 10.0, "highest_filled_and_lowest_empty_level_on_the_mesh_from_the_vacuum_eV": [-4.1, -3.96], "binding_within_the_cluster_lifted_off_and_frozen_eV": 6.34, "binding_of_that_frozen_cluster_to_the_slab_eV": 6.36, "distance_to_its_periodic_image_ang": 6.6, "atoms_from_its_middle_ang": ["Co -1.18 -1.44 -0.13", "Co 0.00 0.42 0.60", "Co 0.01 2.45 -0.34", "Co 1.17 -1.44 -0.12"], "nearest_slab_atoms_ang": ["O -1.59 -2.45 -1.68", "O 1.62 -2.45 -1.68", "O -1.47 2.83 -1.63", "O 1.49 2.83 -1.64", "Zn 1.56 0.77 -1.43", "Zn -1.54 0.78 -1.43", "Zn 0.01 3.38 -2.79", "Zn 0.02 -1.67 -2.64", "Zn -3.25 -1.72 -2.52", "Zn 3.28 -1.72 -2.51", "O 0.01 0.25 -2.70"]}, "heaped": {"shape": "three-dimensional", "raised_atoms": 1, "distances_between_neighbours_ang": [2.23, 2.25, 2.28, 2.28, 2.35, 2.53], "each_atom's_nearest_in_the_slab_ang": ["O 1.87", "O 3.78", "Zn 2.55, Zn 2.57", "O 1.86"], "heights_over_the_clean_slab's_highest_atom_but_H_ang": [1.46, 3.35, 2.16, 1.51], "largest_move_of_a_slab_atom_but_H_ang": 0.53, "bader_charge_e": 0.62, "atoms'_Hirshfeld_moments_muB": [1.8, 2.2, 2.0, 2.0], "moment_of_the_cell_muB": 8.0, "highest_filled_and_lowest_empty_level_on_the_mesh_from_the_vacuum_eV": [-4.36, -3.76], "binding_within_the_cluster_lifted_off_and_frozen_eV": 7.09, "binding_of_that_frozen_cluster_to_the_slab_eV": 5.38, "distance_to_its_periodic_image_ang": 8.3, "atoms_from_its_middle_ang": ["Co -1.17 -0.36 -0.66", "Co -0.01 -0.75 1.23", "Co 0.00 1.47 0.04", "Co 1.18 -0.36 -0.61"], "nearest_slab_atoms_ang": ["O 1.60 -1.36 -2.13", "O -1.70 -1.35 -2.15", "Zn 1.46 1.92 -2.01", "Zn -1.53 1.89 -1.99", "Zn -0.04 -0.63 -3.11", "Zn 3.26 -0.65 -3.01", "Zn -3.35 -0.65 -3.01", "O -0.03 1.27 -3.23"]}, "reacted": {"shape": "three-dimensional", "distances_between_neighbours_ang": [2.27, 2.28, 2.3, 2.33, 2.45], "each_atom's_nearest_in_the_slab_ang": ["O 1.93", "O 1.88", "Zn 2.39, Zn 2.65", "O 1.94, O 1.95"], "heights_over_the_clean_slab's_highest_atom_but_H_ang": [1.57, 1.46, 2.14, 0.17], "slab_bonds_parted": {"O–Zn": 2}, "largest_move_of_a_slab_atom_but_H_ang": 2.31, "bader_charge_e": 1.24, "atoms'_Hirshfeld_moments_muB": [2.0, 2.0, 1.9, 2.2], "moment_of_the_cell_muB": 8.0, "highest_filled_and_lowest_empty_level_on_the_mesh_from_the_vacuum_eV": [-4.12, -3.9], "distance_to_its_periodic_image_ang": 8.4, "atoms_from_its_middle_ang": ["Co 1.62 -0.75 0.23", "Co -0.63 -1.11 0.12", "Co 0.10 0.93 0.81", "Co -1.09 0.92 -1.16"], "nearest_slab_atoms_ang": ["O -1.21 -2.15 -1.33", "O 2.07 -1.85 -1.28", "O 0.36 0.66 -2.43", "O -2.72 0.71 -2.22", "Zn -0.93 2.98 0.15", "Zn 1.81 1.36 -1.17", "Zn 0.40 -1.29 -2.29", "Zn -2.80 -1.28 -2.17", "Zn 3.69 -1.15 -2.20", "Zn -4.37 1.48 -1.64"]}}, "states_in_HSE06+D3(BJ)": {"flat": {"moment_of_the_cell_muB": 10.0, "highest_filled_and_lowest_empty_level_on_the_mesh_from_the_vacuum_eV": [-4.12, -3.71]}, "heaped": {"moment_of_the_cell_muB": 8.0, "highest_filled_and_lowest_empty_level_on_the_mesh_from_the_vacuum_eV": [-4.51, -3.29]}, "clean slab": {"band_edges_from_the_vacuum_on_a_2x2_mesh_through_Gamma_eV": [-6.7, -4.17]}, "D3's_part_of_heaped_less_flat_which_can_jump_with_coordination_eV": 0.14}, "lone_adatom": {"binding_against_the_free_atom_eV": {"r²SCAN+rVV10": 2.48, "PBEsol": 3.03, "rev-vdW-DF2": 2.58, "HSE06+D3(BJ)": 2.02}, "in_r²SCAN+rVV10": {"each_atom's_nearest_in_the_slab_ang": ["O 1.87"], "heights_over_the_clean_slab's_highest_atom_but_H_ang": [1.47], "largest_move_of_a_slab_atom_but_H_ang": 0.5, "bader_charge_e": 0.37, "atoms'_Hirshfeld_moments_muB": [2.7], "moment_of_the_cell_muB": 3.0, "highest_filled_and_lowest_empty_level_on_the_mesh_from_the_vacuum_eV": [-5.15, -4.02]}}, "free_atom's_unpaired_electrons": {"r²SCAN+rVV10": 3.0, "PBEsol": 3.0, "rev-vdW-DF2": 3.0, "HSE06+D3(BJ)": 3.0}, "bulk_metal_cohesive_energy_eV": {"r²SCAN+rVV10": 4.89, "PBEsol": 5.82, "rev-vdW-DF2": 5.17}, "fcc_Co_over_the_hcp_that_is_the_reference_eV": {"r²SCAN+rVV10": -0.04, "PBEsol": 0.02, "rev-vdW-DF2": 0.02}, "clean_slab_in_r²SCAN+rVV10": {"band_edges_from_the_vacuum_on_a_2x2_mesh_through_Gamma_eV": [-5.91, -4.65]}, "other_runs": "Those of the lone adatom, the clean slab and the other references are in this pair's record of two atoms, and each smaller cluster's in its own.", "notes_on_the_results": {"doubts": ["With 2, 3 and 4 Co a reacted structure lies lower in r²SCAN+rVV10, so the intact ones that the energies use are only metastable.", "The program questioned the state or energy of the heaped cluster in HSE06+D3(BJ) (dispersion_reference_change)."]}, "run_times": ["relaxations with a learned potential, and not DFT, 5 runs (132 atoms): 1 to 15 s each on one shared H100.", "search for a cluster's structures on the learned potential PET-MAD-S v1.6.0 (132 atoms): 808 s on 8 vCPUs (AMD EPYC).", "search for a cluster's structures on the learned potential PET-OMat-S v1.0.0 (132 atoms): 750 s on 8 vCPUs (AMD EPYC).", "r²SCAN+rVV10 points of a first look at a cluster, in the DFT code, 9 runs (132 atoms): 388 to 1,213 s each on 8 vCPUs (AMD EPYC 9755, Intel Xeon).", "r²SCAN+rVV10 points of a first look at a cluster (first steps chosen on PET-MAD-S v1.6.0, corrected to them), in the DFT code, 6 runs (132 atoms): 674 to 1,735 s each on 8 vCPUs (Intel Xeon).", "r²SCAN+rVV10 points of a first look at a cluster (first steps chosen on PET-OMat-S v1.0.0, corrected to them), in the DFT code, 7 runs (132 atoms): 602 to 1,545 s each on 8 vCPUs (AMD EPYC 9755, Intel Xeon).", "r²SCAN+rVV10 points that relax a cluster (first steps chosen on PET-OMat-S v1.0.0, corrected to them), in the DFT code, 3 runs (132 atoms): 395 to 642 s each on 8 vCPUs (AMD EPYC).", "r²SCAN+rVV10 points that relax a cluster (first steps chosen on PET-MAD-S v1.6.0, corrected to them), in the DFT code, 2 runs (132 atoms): 1,089 to 2,600 s each on 8 vCPUs (AMD EPYC 9755, Intel Xeon).", "r²SCAN+rVV10 points that relax a cluster, in the DFT code, 3 runs (132 atoms): 462 to 487 s each on 8 vCPUs (AMD EPYC 9755, Intel Xeon).", "r²SCAN+rVV10 points that relax a cluster, with the search for lower states (first steps chosen on PET-OMat-S v1.0.0, corrected to them), in the DFT code, 2 runs (132 atoms): 3,033 to 7,951 s each on 16 vCPUs (Intel Xeon, Intel Xeon 6975P-C).", "r²SCAN+rVV10 points that relax a cluster, with the search for lower states, in the DFT code, 2 runs (132 atoms): 3,332 to 4,131 s each on 16 vCPUs (AMD EPYC, Intel Xeon).", "r²SCAN+rVV10 points that relax a cluster, with the search for lower states (first steps chosen on PET-MAD-S v1.6.0, corrected to them), in the DFT code (132 atoms): 4,203 s on 16 vCPUs (Intel Xeon 6975P-C).", "PBEsol points that relax a cluster, with the search for lower states (first steps chosen on PET-OMat-S v1.0.0, corrected to them), in the DFT code, 2 runs (132 atoms): 1,168 to 1,391 s each on 16 vCPUs (Intel Xeon).", "rev-vdW-DF2 points that relax a cluster, with the search for lower states (first steps chosen on PET-OMat-S v1.0.0, corrected to them), in the DFT code, 2 runs (132 atoms): 954 to 1,048 s each on 16 vCPUs (AMD EPYC).", "HSE06+D3(BJ) single point of a cluster on its slab, with the search for lower states, in the DFT code, 2 runs (132 atoms): 496 to 636 s each on one H100.", "r²SCAN+rVV10 single points of a cluster lifted off its slab, with the search for lower states, in the DFT code, 2 runs (4 atoms): 580 to 860 s each on 8 vCPUs (AMD EPYC, Intel Xeon).", "HSE06+D3(BJ) single point, with no result as it passed its time limit: 28,804 s on 32 vCPUs (Intel Xeon)."]}